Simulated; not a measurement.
{"series": "Ordered monolayers: R = octyl; bare MgO(100); 4.55 molecules per nm²", "what_changes": "the head", "about": "These values are gathered from the members' own records, and the series may have further members that aren't given here. A pair of members is compared in the methods that have both. The methods disagree on it if two put it in opposite orders, each by more than any stated margin, and it's otherwise too close to tell if one is within that margin. Signs are counted likewise. A percentage is null where the mean size is within the margin. Agreement between methods doesn't show that they're right.", "quantities": [{"quantity": "the energy of the equation, per molecule, in eV", "methods_and_checks": ["Plane-wave PAW DFT in VASP 6.6.1, at 0 K with no vibrations. rev-vdW-DF2 relaxed the structures, and r²SCAN+rVV10, optB88-vdW and BEEF-vdW are single points on those. These calculations missed our marks against measured monolayers, as their changes of work function are off by 69 to 87%, mostly too negative, and their energies are unchecked. A second, harder search of 55 random layers found a packing over 0.1 eV lower for 3 of them, by up to 0.3 eV (16%). It moved their changes of work function, which depend strongly on the packing, by about 0.14 eV (12%) on average, and by up to 1.6 eV."], "members": [{"member": "R–COOH → RCOO* + H*", "rev-vdW-DF2": -2.05, "r²SCAN+rVV10": -2.25, "optB88-vdW": -2.46, "BEEF-vdW": -1.82}, {"member": "R–NH₂ → RNH₂*", "rev-vdW-DF2": -1.22, "r²SCAN+rVV10": -1.31, "optB88-vdW": -1.56, "BEEF-vdW": -0.92}, {"member": "R–OH → RO* + H*", "note": "Protons moved as it relaxed. In each cell the molecules have given 1 to the face, where by the equation they give 2. The values are of the relaxed structure.", "rev-vdW-DF2": -1.37, "r²SCAN+rVV10": -1.47, "optB88-vdW": -1.7, "BEEF-vdW": -1.04}, {"member": "R–PO(OH)₂ → RPO₃H* + H*", "note": "Protons moved as it relaxed. In each cell the molecules have given 3 to the face, where by the equation they give 2. The values are of the relaxed structure. The molecules have pulled 1 Mg a cell out of the face, so they may go on to etch it.", "rev-vdW-DF2": -3.15, "r²SCAN+rVV10": -3.46, "optB88-vdW": -3.61, "BEEF-vdW": -2.63}, {"member": "R–SH → RS* + H*", "note": "Protons moved as it relaxed. In each cell the molecules have given 1 to the face, where by the equation they give 2. The values are of the relaxed structure.", "rev-vdW-DF2": -1.17, "r²SCAN+rVV10": -1.26, "optB88-vdW": -1.5, "BEEF-vdW": -0.82}, {"member": "R–SO₃H → RSO₃* + H*", "rev-vdW-DF2": -2.53, "r²SCAN+rVV10": -2.84, "optB88-vdW": -2.99, "BEEF-vdW": -2.1}], "agreement": {"margin": 0.1, "all methods": {"on_each_member's_sign": {"agree": 6, "disagree": 0}, "on_each_pair's_order": {"agree": 14, "disagree": 0, "too_close_to_tell": 1}}, "r²SCAN+rVV10 against rev-vdW-DF2": {"on_each_member's_sign": {"agree": 6, "disagree": 0}, "on_each_pair's_order": {"agree": 14, "disagree": 0, "too_close_to_tell": 1}, "mean_difference": -0.183, "mean_absolute_difference_as_percent_of_the_mean_size": 9.6, "mean_absolute_difference_in_changes_between_members_as_percent_of_their_mean_size": 12.8}, "optB88-vdW against rev-vdW-DF2": {"on_each_member's_sign": {"agree": 6, "disagree": 0}, "on_each_pair's_order": {"agree": 14, "disagree": 0, "too_close_to_tell": 1}, "mean_difference": -0.388, "mean_absolute_difference_as_percent_of_the_mean_size": 20.3, "mean_absolute_difference_in_changes_between_members_as_percent_of_their_mean_size": 7.6}, "BEEF-vdW against rev-vdW-DF2": {"on_each_member's_sign": {"agree": 6, "disagree": 0}, "on_each_pair's_order": {"agree": 14, "disagree": 0, "too_close_to_tell": 1}, "mean_difference": 0.36, "mean_absolute_difference_as_percent_of_the_mean_size": 18.8, "mean_absolute_difference_in_changes_between_members_as_percent_of_their_mean_size": 12.8}}}, {"quantity": "the change of work function, in eV", "methods_and_checks": ["Plane-wave PAW DFT in VASP 6.6.1, at 0 K with no vibrations. rev-vdW-DF2 relaxed the structures, and r²SCAN+rVV10, optB88-vdW and BEEF-vdW are single points on those. These calculations missed our marks against measured monolayers, as their changes of work function are off by 69 to 87%, mostly too negative, and their energies are unchecked. A second, harder search of 55 random layers found a packing over 0.1 eV lower for 3 of them, by up to 0.3 eV (16%). It moved their changes of work function, which depend strongly on the packing, by about 0.14 eV (12%) on average, and by up to 1.6 eV."], "members": [{"member": "R–COOH → RCOO* + H*", "rev-vdW-DF2": 0.98, "r²SCAN+rVV10": 1.09, "optB88-vdW": 1.0, "BEEF-vdW": 1.12}, {"member": "R–NH₂ → RNH₂*", "rev-vdW-DF2": -1.53, "r²SCAN+rVV10": -1.53, "optB88-vdW": -1.54, "BEEF-vdW": -1.52}, {"member": "R–OH → RO* + H*", "note": "Protons moved as it relaxed. In each cell the molecules have given 1 to the face, where by the equation they give 2. The values are of the relaxed structure.", "rev-vdW-DF2": 0.03, "r²SCAN+rVV10": 0.1, "optB88-vdW": 0.03, "BEEF-vdW": 0.1}, {"member": "R–PO(OH)₂ → RPO₃H* + H*", "note": "Protons moved as it relaxed. In each cell the molecules have given 3 to the face, where by the equation they give 2. The values are of the relaxed structure. The molecules have pulled 1 Mg a cell out of the face, so they may go on to etch it.", "rev-vdW-DF2": 0.07, "r²SCAN+rVV10": 0.17, "optB88-vdW": 0.08, "BEEF-vdW": 0.19}, {"member": "R–SH → RS* + H*", "note": "Protons moved as it relaxed. In each cell the molecules have given 1 to the face, where by the equation they give 2. The values are of the relaxed structure.", "rev-vdW-DF2": 0.69, "r²SCAN+rVV10": 0.74, "optB88-vdW": 0.7, "BEEF-vdW": 0.76}, {"member": "R–SO₃H → RSO₃* + H*", "rev-vdW-DF2": 1.3, "r²SCAN+rVV10": 1.45, "optB88-vdW": 1.32, "BEEF-vdW": 1.44}], "agreement": {"margin": 0.3, "all methods": {"on_each_member's_sign": {"agree": 4, "disagree": 0, "too_close_to_tell": 2}, "on_each_pair's_order": {"agree": 13, "disagree": 0, "too_close_to_tell": 2}}, "r²SCAN+rVV10 against rev-vdW-DF2": {"on_each_member's_sign": {"agree": 4, "disagree": 0, "too_close_to_tell": 2}, "on_each_pair's_order": {"agree": 13, "disagree": 0, "too_close_to_tell": 2}, "mean_difference": 0.08, "mean_absolute_difference_as_percent_of_the_mean_size": 10.4, "mean_absolute_difference_in_changes_between_members_as_percent_of_their_mean_size": 5.4}, "optB88-vdW against rev-vdW-DF2": {"on_each_member's_sign": {"agree": 4, "disagree": 0, "too_close_to_tell": 2}, "on_each_pair's_order": {"agree": 13, "disagree": 0, "too_close_to_tell": 2}, "mean_difference": 0.00833, "mean_absolute_difference_as_percent_of_the_mean_size": 1.5, "mean_absolute_difference_in_changes_between_members_as_percent_of_their_mean_size": 1.2}, "BEEF-vdW against rev-vdW-DF2": {"on_each_member's_sign": {"agree": 4, "disagree": 0, "too_close_to_tell": 2}, "on_each_pair's_order": {"agree": 13, "disagree": 0, "too_close_to_tell": 2}, "mean_difference": 0.0917, "mean_absolute_difference_as_percent_of_the_mean_size": 12.0, "mean_absolute_difference_in_changes_between_members_as_percent_of_their_mean_size": 5.2}}}]}